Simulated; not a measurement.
{"material": "Fm-3m CoSi₂(111) on P-3m1 GeSb₄Te₇(0001)", "family": "metals on semiconductors and insulators", "design": {"substrate": "GeSb4Te7", "film": "CoSi2", "fit": 1}, "method": "Our DFT code. r²SCAN+rVV10 with PAW at 480 eV and a dipole correction, on two stoichiometric slabs that meet at one interface, in vacuum. A metal's slab is about 12 Å thick, and another's about 18 to 22 Å, or less in the densest crystals. The learned potential PET-MAD, with D3, thins the strained film, relaxes each slab's far face, and searches the placings of a few stored endings. It moves a magnetic metal, and some other magnets, only as a whole, and those thin as a usual metal does. For up to three pairs of endings, DFT then relaxes up to 6 Å on each side of the interface, with the rest of the film rigid, and the same atoms of each slab alone. The values are those of the pair with the highest work of separation less the cost of its two cuts, which is the potential's less what the bare slabs gain in DFT. Band edges are the unstrained bulk crystals' in HSE06, plus spin–orbit shifts from r²SCAN in VASP where an element is as heavy as Cu (in a magnet, only with Se, Br, Te or I). They are lined up by the atoms' potentials in each slab's middle, and followed to the interface along any field there. Where a metal's carriers enter r²SCAN's own bands, they are read just behind the relaxed atoms. The crystals were relaxed once beforehand in VASP's r²SCAN+rVV10, and PET-MAD ranked their faces.", "check_against_measurements": {"summary": "The barriers were compared with published measurements on 249 pairs, whatever face was measured and with a pair's two barriers related by its measured gap, and were 0.45 eV off for electrons and 0.53 for holes (root mean square), with the largest misses on wide gaps. Their differences between two substrates under one metal beat predicting none, though for electrons only narrowly without the gaps of over 5 eV, but those between two metals on one substrate didn't: they were 0.44 eV off against 0.38, though 70% of those measured at 0.2 eV or more had the right sign. The works were compared with those of 62 pairs, mostly from liquid drops on ceramics or glass and then raised by 28% (the median by which the solid metals' calculated surface energies exceed their liquids' measured surface tensions), and were 0.76 J/m² too high on average, most of all on nitrides, SiC and diamond, and their differences were worse than predicting none (1.04 against 0.54 J/m²). The dipole is unchecked. Where two metals' barriers were calculated to differ by 0.65 eV or more, the measured difference was typically a third of that, so a ranking of metals is the calculation's, and may not hold in real contacts. The 25 electron barriers that were calculated at 0.6 eV or less, with 1.5 eV or more for holes, were 0.5 eV too low on average. About a fifth of the library was added after this comparison: most of its magnets, ordered alloys and semimetals, every crystal of over 24 atoms, and those with Pr, Nd or a noble gas. Eleven electron barriers with those metals, seven of them Cr's, were then 0.77 eV off, or 0.43 without Cr on BN, which was 2.2 eV too low. Three more were stopped unfinished.", "properties": {"electron barrier": {"bar": "missed, with an error in a change of substrate of 0.63 eV, against a bar of 0.40 and 1.31 for predicting no change", "least_change_taken_as_resolved": "0.65 eV"}, "hole barrier": {"bar": "missed, with an error in a change of substrate of 0.80 eV, against a bar of 0.40 and 1.71 for predicting no change", "least_change_taken_as_resolved": "0.8 eV"}}, "failed": {"a barrier's change between two metals on one substrate": "an error of 0.44 eV, against a bar of 0.40 and 0.38 for predicting no change", "work of separation": "an error in a change of 1.04 J/m², against a bar of 0.45 and 0.54 for predicting no change"}}, "known_limit": "Against measurements of liquid metals on crystals with a gap, this method's works of separation did worse than predicting no change. They are those of ideal, clean faces, and can be many times the measured ones, above all on diamond, SiC and nitrides.", "no_result": "The band edges of bulk GeSb₄Te₇ couldn't be calculated, so no DFT was run on the interface. The electrons did not reach self-consistency.", "run_times": ["structure search with the learned potential PET-MAD and D3 (84 atoms): 152 s on 16 vCPUs (AMD EPYC).", "r²SCAN+rVV10 potentials and edges of a bulk crystal in our DFT code (12 atoms): 17 s on 16 vCPUs (AMD EPYC).", "HSE06 band edges of a bulk crystal in our DFT code (12 atoms): 36 s on 16 vCPUs (AMD EPYC).", "a step, with no result: 393 s on 16 vCPUs (AMD EPYC)."]}